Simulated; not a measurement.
{"formula": "PaOAt3", "space_group": "C2/m", "property": "orbital make-up of the electronic states", "method": {"name": "r²SCAN+rVV10, with Löwdin's projections of the states", "program": "our DFT code", "known_error": "In our tests on 61 crystals, our DFT code and VASP agreed within 0.05 eV on a centre and 1 point on a share nine times in ten, but another choice of orbitals often changes a share by 10 to 60% of itself, and typically moves a centre by 0.1 eV, or by 0.3 for an early metal's d and 0.7 for a metal's p."}, "notes": ["Our DFT code projects the states on free atoms' orbitals, made orthogonal by Löwdin's method, and our own script averages over energy, so counts and shares are approximate.", "A shell's centre is the mean energy of the middle 80% of its filled states, over all its element's atoms, and its marks are the means around their 10% and 90% points. Its count includes its share of the bonds, so a formally empty shell has one too.", "What a shell has below the lowest energy that is counted, as in the 2s bands of N, O and F, is left out, so its count can be short.", "Energies are from the valence-band top, and states are counted down to −12 eV. A shell may have gaps between its marks, so its centre is a mean and needn't be a level. Weight in a distant band can pull a mark far out, and the centre too.", "In reality the 5f states of Pa are much changed by spin–orbit coupling and by correlation, which are left out, so their figures are only a rough guide.", "The shares of the highest filled and the lowest empty state are means over any states that are degenerate with them. Those within 0.3 eV can differ, since a flatter band nearby can outweigh that state.", "The rest of the states lies in shells that aren't named, such as most elements' outer s, or in no orbital, as between the atoms. Most metals' empty p shells aren't projected on, so their neighbours' counts and shares take in part of that weight.", "The d shell of Pa is wide enough to take in part of the neighbours' states, so its weight in the filled states can be too high.", "These states are calculated without spin–orbit coupling, which would split At 6p, and could mix or swap the make-up of the band edges.", "The remaining notes are on the crystal's structure and ground state.", "Nearly all the compounds of At from which the hull is built are copies of like elements' compounds, so a missing competing phase is likelier than usual.", "Few compounds of Pa have been made, so a missing competing phase is likelier than usual.", "Spin–orbit coupling, left out unless a result names it, is strong in At. In our r²SCAN tests it raised four astatides' formation energies by 0.2 eV per At atom, lowered KAtF₄'s by as much, and narrowed the astatides' gaps by up to 0.9 eV.", "The ground state's two gaps alone don't show whether spin–orbit coupling has inverted the bands.", "With spin–orbit coupling a gap in r²SCAN+rVV10 is usually too narrow, unless the bands are inverted, so it needn't be nearer the real one than the gap without."], "caution": "The crystal's structure or ground state is in some doubt; see the notes after the results.", "values": {"filled_shells": {"Pa 6d": {"electrons_per_atom": 2.0, "centre_eV": -3.6, "lower_mark_eV": -6.3, "upper_mark_eV": -1.0}, "Pa 5f": {"electrons_per_atom": 1.6, "centre_eV": -2.2, "lower_mark_eV": -5.3, "upper_mark_eV": -0.6}, "O 2p": {"electrons_per_atom": 4.5, "centre_eV": -5.23, "lower_mark_eV": -6.5, "upper_mark_eV": -3.7}, "At 6p": {"electrons_per_atom": 5.0, "centre_eV": -1.76, "lower_mark_eV": -3.1, "upper_mark_eV": -0.5}}, "shares_within_0.3_eV_of_the_valence_band_top_percent": {"At 6p": 87, "Pa 5f": 8, "Pa 6d": 4, "the rest": 1}, "shares_within_0.3_eV_of_the_conduction_band_bottom_percent": {"Pa 5f": 94, "At 6p": 4, "Pa 6d": 1, "the rest": 1}, "shares_of_the_highest_filled_state_percent": {"At 6p": 78, "Pa 5f": 20, "O 2p": 1, "the rest": 1}, "shares_of_the_lowest_empty_state_percent": {"Pa 5f": 99, "Pa 6d": 1}}, "structure": {"cell": {"a": 19.34, "b": 4.127, "c": 10.452, "beta": 118.75}, "sites": [["Pa", "4i", 0.1968, 0, 0.3321], ["O", "4i", 0.2767, 0, 0.5778], ["At", "4i", 0.0412, 0, 0.3315], ["At", "4i", 0.3333, 0, 0.2717], ["At", "4i", 0.3848, 0, 0.9404]], "relaxed_in": "r²SCAN+rVV10", "starting_structure": "a guess, made by putting other elements into another crystal's structure, with its cell estimated from like compounds, by learned potentials and a fit to DFT's volumes"}, "ground_state": {"method": "r²SCAN+rVV10", "program": "our DFT code", "energy_above_hull_meV_per_atom": 0, "magnetic_order": "none"}, "notes_on_the_results": {"notes": ["The remaining notes are on the crystal's structure and ground state.", "At its size, the gap in r²SCAN+rVV10 is typically 20 to 40% too narrow, by our tests, and can be under half the real one."]}, "run_times": {"this_property": ["Our DFT code, r²SCAN+rVV10 single point with density of states (10 atoms, 196 k-points, 1,176-point k-mesh for the density of states): 2.2 min on 16 vCPUs (Intel Xeon)."]}}